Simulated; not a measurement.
{"material": "Im-3m Ra(110) on I23 Bi₁₂SiO₂₀(110)", "family": "metals on semiconductors and insulators", "design": {"substrate": "Bi12SiO20", "film": "Ra", "fit": 1}, "method": "Our DFT code. r²SCAN+rVV10 with PAW at 480 eV and a dipole correction, on two stoichiometric slabs that meet at one interface, in vacuum. A metal's slab is about 12 Å thick, and another's about 18 to 22 Å, or less in the densest crystals. The learned potential PET-MAD, with D3, thins the strained film, relaxes each slab's far face, and searches the placings of a few stored endings. It moves a magnetic metal, and some other magnets, only as a whole, and those thin as a usual metal does. For up to three pairs of endings, DFT then relaxes up to 6 Å on each side of the interface, with the rest of the film rigid, and the same atoms of each slab alone. The values are those of the pair with the highest work of separation less the cost of its two cuts, which is the potential's less what the bare slabs gain in DFT. Band edges are the unstrained bulk crystals' in HSE06, plus spin–orbit shifts from r²SCAN in VASP where an element is as heavy as Cu (in a magnet, only with Se, Br, Te or I). They are lined up by the atoms' potentials in each slab's middle, and followed to the interface along any field there. Where a metal's carriers enter r²SCAN's own bands, they are read just behind the relaxed atoms. The crystals were relaxed once beforehand in VASP's r²SCAN+rVV10, and PET-MAD ranked their faces.", "check_against_measurements": {"summary": "The barriers were compared with published measurements on 249 pairs, whatever face was measured and with a pair's two barriers related by its measured gap, and were 0.45 eV off for electrons and 0.53 for holes (root mean square), with the largest misses on wide gaps. Their differences between two substrates under one metal beat predicting none, though for electrons only narrowly without the gaps of over 5 eV, but those between two metals on one substrate didn't: they were 0.44 eV off against 0.38, though 70% of those measured at 0.2 eV or more had the right sign. The works were compared with those of 62 pairs, mostly from liquid drops on ceramics or glass and then raised by 28% (the median by which the solid metals' calculated surface energies exceed their liquids' measured surface tensions), and were 0.76 J/m² too high on average, most of all on nitrides, SiC and diamond, and their differences were worse than predicting none (1.04 against 0.54 J/m²). The dipole is unchecked. Where two metals' barriers were calculated to differ by 0.65 eV or more, the measured difference was typically a third of that, so a ranking of metals is the calculation's, and may not hold in real contacts. The 25 electron barriers that were calculated at 0.6 eV or less, with 1.5 eV or more for holes, were 0.5 eV too low on average. About a fifth of the library was added after this comparison: most of its magnets, ordered alloys and semimetals, every crystal of over 24 atoms, and those with Pr, Nd or a noble gas. Eleven electron barriers with those metals, seven of them Cr's, were then 0.77 eV off, or 0.43 without Cr on BN, which was 2.2 eV too low. Three more were stopped unfinished.", "properties": {"electron barrier": {"bar": "missed, with an error in a change of substrate of 0.63 eV, against a bar of 0.40 and 1.31 for predicting no change", "least_change_taken_as_resolved": "0.65 eV"}, "hole barrier": {"bar": "missed, with an error in a change of substrate of 0.80 eV, against a bar of 0.40 and 1.71 for predicting no change", "least_change_taken_as_resolved": "0.8 eV"}}, "failed": {"a barrier's change between two metals on one substrate": "an error of 0.44 eV, against a bar of 0.40 and 0.38 for predicting no change", "work of separation": "an error in a change of 1.04 J/m², against a bar of 0.45 and 0.54 for predicting no change"}}, "known_limit": "Against measurements of liquid metals on crystals with a gap, this method's works of separation did worse than predicting no change. They are those of ideal, clean faces, and can be many times the measured ones, above all on diamond, SiC and nitrides.", "no_result": "In the learned potential PET-MAD the two crystals' atoms mix at once, so the search found no abrupt interface.", "run_times": ["r²SCAN+rVV10 potentials and edges of a bulk crystal in our DFT code (33 atoms): 11 s on 16 vCPUs (AMD EPYC).", "HSE06 band edges of a bulk crystal in our DFT code (33 atoms): 18 s on 60 vCPUs (AMD EPYC)."]}